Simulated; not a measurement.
{"formula": "Ba6N3IBr2", "space_group": "P-3m1", "property": "band gap", "method": {"name": "HSE06, without phonons or spin–orbit coupling, but for the values that name the coupling", "program": "dft", "known_error": "In our tests on 150 semiconductors to which it gave 1 to 4 eV, HSE06 missed the measured gap by 0.3 eV on average, and was up to about 1 eV too narrow in ionic ones."}, "notes": ["The change that spin–orbit coupling makes to the gap is from HSE06 made self-consistent with it."], "structure": {"cell": {"a": 4.133, "c": 24.019}, "sites": [["Ba", "2c", 0, 0, 0.2658], ["Ba", "2d", "1/3", "2/3", 0.0606], ["Ba", "2d", "1/3", "2/3", 0.6131], ["N", "1a", 0, 0, 0], ["N", "2d", "1/3", "2/3", 0.3263], ["I", "1b", 0, 0, 0.5], ["Br", "2d", "1/3", "2/3", 0.8368]], "relaxed_in": "r²SCAN+rVV10", "starting_structure": "a guess, made by putting other elements into another crystal's structure, and relaxing or resizing it with learned potentials"}, "values": {"band_gap_eV": 1.91, "gap_type": "direct", "valence_top_at": "M", "conduction_bottom_at": "M", "least_direct_gap_eV": 1.91, "band_gap_with_spin_orbit_eV": 1.9, "least_direct_gap_with_spin_orbit_eV": 1.9}, "ground_state": {"method": "r²SCAN+rVV10", "program": "dft", "energy_above_hull_meV_per_atom": 1, "band_gap_eV": 1.23, "band_gap_with_spin_orbit_eV": 1.22, "magnetic_order": "none"}, "run_times": {"this_property": ["HSE06 single point with band energies (12 atoms, 98 k-points, bands at 4 k-points): 90 s on 16 vCPUs (Intel Xeon).", "HSE06 single point (12 atoms, 16 k-points): 8 s on 16 vCPUs (AMD EPYC).", "HSE06+SOC single point (12 atoms, 16 k-points): 88 s on 16 vCPUs (Intel Xeon).", "Together these used 50 vCPU-minutes."]}}